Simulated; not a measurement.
{"series": "Core-level shifts of the host's atoms around a guest on a site of Ga next to O on a site of P in zinc-blende GaP", "what_changes": "the guest and the charge, and with them at times the shape or the kind of site", "about": "These values are gathered from the members' own records, and the series may have further members that aren't given here. A pair of members is compared in the methods that have both. The methods disagree on it if two put it in opposite orders, each by more than any stated margin, and it's otherwise too close to tell if one is within that margin. Signs are counted likewise. A percentage is null where the mean size is within the margin. Agreement between methods doesn't show that they're right.", "quantities": [{"quantity": "the P 2p shift of any P that is bonded to H, or else of the defect's own P, or else of the one whose bonds it changes most, or if our count of bonds finds none, of the one within 5.5 Å that has the largest initial-state shift, against its own site in the perfect crystal (or, if it's on none, the mean of the sites), in eV", "methods_and_checks": ["Each is a ΔSCF shift in VASP, with a whole core hole, on r²SCAN's structure in a cell of 216 sites, and is positive for a higher binding energy. A small v is a vacancy. This method missed its lab check: r²SCAN's shifts of hosts' atoms were a mean 56% off those measured for the same bonds at surfaces, at interfaces and in films, mostly too large at charged defects and too small at neutral ones, and its shifts of guests were 89% off. That of Si–H in silicon had the wrong sign, and no metal's line was checked. In our tests on a few gas molecules, the frozen core of this PAW file for P made P 2p shifts about 8% larger than all-electron ΔSCF's in PySCF. With one k-point, atoms that should be alike beside a deep defect in silicon can differ in their places and shifts, and the most shifted of them is the one given. This host has shown the same error."], "members": [{"member": "Cd_Ga–O_P(0)", "note": "The P is on or near a site of its own, 2.5 Å from the nearest part of the defect, and has 3 Ga at 2.32 to 2.35 Å and 1 Cd at 2.50 Å.", "r²SCAN": -0.39, "HSE06": -0.4, "PBEsol": -0.34}, {"member": "Mg_Ga–O_P(-2)", "note": "The P is on or near a site of its own, 2.6 Å from the nearest part of the defect, and has 3 Ga at 2.32 to 2.34 Å and 1 Mg at 2.58 Å.", "r²SCAN": -1.07, "HSE06": -1.09, "PBEsol": -1.0}, {"member": "Mg_Ga–O_P(0)", "note": "The P is on or near a site of its own, 2.5 Å from the nearest part of the defect, and has 3 Ga at 2.32 to 2.35 Å and 1 Mg at 2.52 Å.", "r²SCAN": -0.55, "HSE06": -0.55, "PBEsol": -0.5}], "agreement": {"margin": 0.1, "all methods": {"on_each_member's_sign": {"agree": 3, "disagree": 0}, "on_each_pair's_order": {"agree": 3, "disagree": 0}}, "HSE06 against r²SCAN": {"on_each_member's_sign": {"agree": 3, "disagree": 0}, "on_each_pair's_order": {"agree": 3, "disagree": 0}, "mean_difference": -0.01, "mean_absolute_difference_as_percent_of_the_mean_size": 1.5, "mean_absolute_difference_in_changes_between_members_as_percent_of_their_mean_size": 2.9}, "PBEsol against r²SCAN": {"on_each_member's_sign": {"agree": 3, "disagree": 0}, "on_each_pair's_order": {"agree": 3, "disagree": 0}, "mean_difference": 0.0567, "mean_absolute_difference_as_percent_of_the_mean_size": 8.5, "mean_absolute_difference_in_changes_between_members_as_percent_of_their_mean_size": 2.9}}}]}